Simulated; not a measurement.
{"formula": "Sr2Ag6Ga3", "space_group": "R-3c", "property": "plasma frequency and Fermi velocity", "method": {"name": "r²SCAN", "program": "The DFT code and BoltzTraP2 26.3.1", "known_error": "In our tests on 28 metals, its plasma frequencies missed the measured ones by 13% in the median and were mostly too high, most of all in the magnets Fe and FeSn, at 1.7 and 2.6 times the measured."}, "notes": ["BoltzTraP2 interpolated the bands from 1024 irreducible k-points. The sums over the Fermi surface are at 300 K, without spin–orbit coupling. The plasma frequency is Drude's, unscreened. All electrons are taken to have one mean free path λ, which isn't calculated. Correlations that make electrons heavier are left out."], "structure": {"cell": {"a": 8.453, "c": 22.459}, "sites": [["Sr", "12c", 0, 0, 0.0904], ["Ag", "36f", 0.0177, 0.3727, 0.3477], ["Ga", "18e", 0.1897, 0, 0.25]], "relaxed_in": "r²SCAN", "starting_structure": "a guess, made by putting other elements into another crystal's structure, and relaxing or resizing it with learned potentials"}, "values": {"plasma_frequency_eV": 2.91, "rms_fermi_velocity_1e5_m_per_s": 5.03, "resistivity_times_mean_free_path_1e-16_ohm_m2": 31.6, "lowest_plasma_frequency_eV": 2.64, "highest_plasma_frequency_eV": 3.03, "resistivity_times_mean_free_path_along_best_axis_1e-16_ohm_m2": 30.2, "resistivity_times_mean_free_path_along_worst_axis_1e-16_ohm_m2": 35.0}, "ground_state": {"method": "r²SCAN", "program": "dft", "energy_above_hull_meV_per_atom": 15, "magnetic_order": "none"}, "notes_on_the_results": {"notes": ["The plasma frequency is 3.03 eV in the ab plane and 2.64 along c, with a root mean square of 2.91. On their own k-mesh, these sums have 0.27 states per eV and atom at the Fermi level.", "The resistivity times λ is 30.2 × 10⁻¹⁶ Ω m² in the ab plane and 35.0 along c, with a harmonic mean of 31.6."]}, "run_times": {"this_property": ["r²SCAN single point with band energies, 10 runs (22 atoms, 100 k-points): from 21 s (bands at 28 k-points) to 3.5 min (bands at 320 k-points) on 16 vCPUs (Intel Xeon), summing to 18 min.", "BoltzTraP2, band interpolation and Boltzmann transport, 5 runs (22 atoms, 6 bands): from 3 s (55 irreducible k-points) to 13 s (1,024 irreducible k-points) on 4 vCPUs (Intel Xeon), summing to 30 s.", "Together these used 4.9 vCPU-hours."]}}